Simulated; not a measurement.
{"formula": "Rb2CoTe3O12", "space_group": "R-3m", "property": "orbital make-up of the electronic states", "method": {"name": "r²SCAN, with Löwdin's projections of the states", "program": "our DFT code", "known_error": "In our tests on 61 crystals, our DFT code and VASP agreed within 0.05 eV on a centre and 1 point on a share nine times in ten, but another choice of orbitals often changes a share by 10 to 60% of itself, and typically moves a centre by 0.1 eV, or by 0.3 for an early metal's d and 0.7 for a metal's p."}, "notes": ["Our DFT code projects the states on free atoms' orbitals, made orthogonal by Löwdin's method, and our own script averages over energy, so counts and shares are approximate.", "A shell's centre is the mean energy of the middle 80% of its filled states, over all its element's atoms, and its marks are the means around their 10% and 90% points. Its count includes its share of the bonds, so a formally empty shell has one too.", "What a shell has below the lowest energy that is counted, as in the 2s bands of N, O and F, is left out, so its count can be short.", "Energies are from the valence-band top, and states are counted down to −12 eV, or −17 for Rb 4p and Te 5s. A shell may have gaps between its marks, so its centre is a mean and needn't be a level. Weight in a distant band can pull a mark far out, and the centre too.", "The shares of the highest filled and the lowest empty state are means over any states that are degenerate with them. Those within 0.3 eV can differ, since a flatter band nearby can outweigh that state.", "The rest of the states lies in shells that aren't named, such as most elements' outer s, or in no orbital, as between the atoms. Most metals' empty p shells aren't projected on, so their neighbours' counts and shares take in part of that weight.", "These states are calculated without spin–orbit coupling, which would split Rb 4p and Te 5p.", "The remaining notes are on the crystal's structure and ground state.", "r²SCAN can choose the wrong magnetic order, or give one to a crystal that really has none."], "caution": "The crystal's structure or ground state is in some doubt; see the notes after the results.", "structure": {"cell": {"a": 7.15, "c": 16.836}, "sites": [["Rb", "6c", 0, 0, 0.3694], ["Co", "3a", 0, 0, 0], ["Te", "9d", 0.5, 0, 0.5], ["O", "18h", 0.1277, 0.8723, 0.9414], ["O", "18h", 0.1314, 0.8686, 0.1957]], "relaxed_in": "r²SCAN", "starting_structure": "a guess, made by putting other elements into another crystal's structure, and relaxing or resizing it with learned potentials"}, "values": {"filled_shells": {"Rb 4p": {"electrons_per_atom": 6.0, "centre_eV": -8.88, "lower_mark_eV": -9.0, "upper_mark_eV": -8.8}, "Co 3d": {"electrons_per_atom": 6.9, "centre_eV": -2.9, "lower_mark_eV": -5.8, "upper_mark_eV": -0.4}, "Te 5s": {"electrons_per_atom": 0.7, "centre_eV": -10.47, "lower_mark_eV": -11.7, "upper_mark_eV": -5.8}, "Te 5p": {"electrons_per_atom": 1.3, "centre_eV": -6.4, "lower_mark_eV": -9.1, "upper_mark_eV": -3.3}, "O 2p": {"electrons_per_atom": 5.0, "centre_eV": -3.13, "lower_mark_eV": -7.1, "upper_mark_eV": -1.0}}, "shares_within_0.3_eV_of_the_valence_band_top_percent": {"O 2p": 53, "Co 3d": 45, "the rest": 2}, "shares_within_0.3_eV_of_the_conduction_band_bottom_percent": {"Co 3d": 68, "O 2p": 30, "Te 5p": 1, "the rest": 2}, "shares_of_the_highest_filled_state_percent": {"O 2p": 54, "Co 3d": 44, "the rest": 1}, "shares_of_the_lowest_empty_state_percent": {"Co 3d": 71, "O 2p": 26, "Te 5p": 1, "the rest": 2}}, "ground_state": {"method": "r²SCAN", "program": "our DFT code", "energy_above_hull_meV_per_atom": 0, "magnetic_order": "antiferromagnetic"}, "notes_on_the_results": {"notes": ["The highest energy at which Rb 4p holds most of the states is −8.72 eV, with no empty range between that and the next filled states.", "The remaining notes are on the crystal's structure and ground state.", "In its magnetic order, a distortion strains the crystal by up to 0.4% and shifts atoms by up to 0.02 Å, which is averaged out in the structure that is given.", "Without a U, the gap in r²SCAN of a compound with moments on an open d shell can be several times too narrow."]}, "run_times": {"this_property": ["Our DFT code, r²SCAN single point with density of states (36 atoms, 5×5×5 k-mesh, 10×10×10 k-mesh for the density of states, spin-polarised): 6.4 min on 16 vCPUs (Intel Xeon)."]}}